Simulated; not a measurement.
{"series": "Ideal strengths of D0₂₂ TiAl3", "what_changes": "the load", "about": "These values are gathered from the members' own records, and the series may have further members that aren't given here. A pair of members is compared in the methods that have both. The methods disagree on it if two put it in opposite orders, each by more than any stated margin, and it's otherwise too close to tell if one is within that margin. Signs are counted likewise. A percentage is null where the mean size is within the margin. Agreement between methods doesn't show that they're right.", "quantities": [{"quantity": "the peak stress, in GPa", "methods_and_checks": [{"for": ["tension along [0 0 1]", "tension along [1 0 0]", "tension along [1 1 0]"], "about": "The ideal strength is the first peak of the true stress against the engineering strain, along a path that keeps the cell's periodicity and the symmetry that the load leaves. It is an upper bound for a crystal with no defects, and real ones usually fail far below it. Each functional followed its own path in VASP 6.6.1 (a patched build). On the cases calculated so far, the main method missed its check against published measurements, most of them taken from abstracts or at second hand: the limit in tension should be at least the strength of the best whiskers, nanowires and sheets, and was 2.4 times that at the median of 31 axes. But it was over 10% below in 5, mostly fcc metals along [1 1 0], whose measurements are themselves doubtful. Over all, the order was right in 84% of the pairs whose measurements differ by over 30%."}, {"for": ["shear on (0 0 1) along [0 1 0]", "shear on (0 0 1) along [1 1 0]", "shear on (0 1 0) along [1 0 0]"], "about": "The ideal strength is the first peak of the true stress against the engineering strain, along a path that keeps the cell's periodicity and the symmetry that the load leaves. It is an upper bound for a crystal with no defects, and real ones usually fail far below it. Each functional followed its own path in VASP 6.6.1 (a patched build). On the cases calculated so far, the main method missed its check against published measurements, most of them taken from abstracts or at second hand: a crystal's lowest limit in shear differed from the stress at an indenter's first pop-in by 38% (1.9 GPa) at the median of 22 crystals, and was the higher in 12, and the order was right in 83% of the pairs whose measurements differ by over 30%."}], "members": [{"member": "tension along [0 0 1]", "note": "In r²SCAN the path becomes unstable at about 20.2% strain and 26.2 GPa, which is 95% of its highest stress, by a soft phonon at q = (0.5, 0.5, 0). Beyond that the crystal would leave this path. It may fail there, or turn into a less symmetric form that carries more, which wasn't followed.", "r2SCAN": 27.6, "PBEsol": 26.7, "RPBE": 23.6}, {"member": "tension along [1 0 0]", "r2SCAN": 17.8, "PBEsol": 16.8, "RPBE": 16.0}, {"member": "tension along [1 1 0]", "note": "At the highest stress, r²SCAN has a state with moments of up to 0.51 μB that is 1.6 meV an atom lower. On the same structure its stress is about 20.6 GPa, against 21.1 without spin.", "r2SCAN": 21.1, "PBEsol": 20.3, "RPBE": 18.2}, {"member": "shear on (0 0 1) along [0 1 0]", "r2SCAN": 17.0, "PBEsol": 15.8, "RPBE": 14.1}, {"member": "shear on (0 0 1) along [1 1 0]", "note": "In r²SCAN the path becomes unstable at about 20.5% strain and 16.4 GPa, which is 97% of its highest stress, by a soft phonon at q = (0.5, -0.5, 0). Beyond that the crystal would leave this path. It may fail there, or turn into a less symmetric form that carries more, which wasn't followed.", "r2SCAN": 16.9, "PBEsol": 15.9, "RPBE": 14.2}, {"member": "shear on (0 1 0) along [1 0 0]", "r2SCAN": 21.7, "PBEsol": 20.9, "RPBE": 18.4}], "agreement": {"margin": 0.2, "all methods": {"on_each_member's_sign": {"agree": 6, "disagree": 0}, "on_each_pair's_order": {"agree": 13, "disagree": 0, "too_close_to_tell": 2}}, "PBEsol against r2SCAN": {"on_each_member's_sign": {"agree": 6, "disagree": 0}, "on_each_pair's_order": {"agree": 14, "disagree": 0, "too_close_to_tell": 1}, "mean_difference": -0.95, "mean_absolute_difference_as_percent_of_the_mean_size": 4.7, "mean_absolute_difference_in_changes_between_members_as_percent_of_their_mean_size": 3.8}, "RPBE against r2SCAN": {"on_each_member's_sign": {"agree": 6, "disagree": 0}, "on_each_pair's_order": {"agree": 13, "disagree": 0, "too_close_to_tell": 2}, "mean_difference": -2.93, "mean_absolute_difference_as_percent_of_the_mean_size": 14.4, "mean_absolute_difference_in_changes_between_members_as_percent_of_their_mean_size": 18.1}}}, {"quantity": "the strain at the peak, in per cent", "methods_and_checks": [{"for": ["tension along [0 0 1]", "tension along [1 0 0]", "tension along [1 1 0]"], "about": "The ideal strength is the first peak of the true stress against the engineering strain, along a path that keeps the cell's periodicity and the symmetry that the load leaves. It is an upper bound for a crystal with no defects, and real ones usually fail far below it. Each functional followed its own path in VASP 6.6.1 (a patched build). On the cases calculated so far, the main method missed its check against published measurements, most of them taken from abstracts or at second hand: the limit in tension should be at least the strength of the best whiskers, nanowires and sheets, and was 2.4 times that at the median of 31 axes. But it was over 10% below in 5, mostly fcc metals along [1 1 0], whose measurements are themselves doubtful. Over all, the order was right in 84% of the pairs whose measurements differ by over 30%."}, {"for": ["shear on (0 0 1) along [0 1 0]", "shear on (0 0 1) along [1 1 0]", "shear on (0 1 0) along [1 0 0]"], "about": "The ideal strength is the first peak of the true stress against the engineering strain, along a path that keeps the cell's periodicity and the symmetry that the load leaves. It is an upper bound for a crystal with no defects, and real ones usually fail far below it. Each functional followed its own path in VASP 6.6.1 (a patched build). On the cases calculated so far, the main method missed its check against published measurements, most of them taken from abstracts or at second hand: a crystal's lowest limit in shear differed from the stress at an indenter's first pop-in by 38% (1.9 GPa) at the median of 22 crystals, and was the higher in 12, and the order was right in 83% of the pairs whose measurements differ by over 30%."}], "members": [{"member": "tension along [0 0 1]", "note": "In r²SCAN the path becomes unstable at about 20.2% strain and 26.2 GPa, which is 95% of its highest stress, by a soft phonon at q = (0.5, 0.5, 0). Beyond that the crystal would leave this path. It may fail there, or turn into a less symmetric form that carries more, which wasn't followed.", "r2SCAN": 27.5, "PBEsol": 27.5, "RPBE": 27.5}, {"member": "tension along [1 0 0]", "r2SCAN": 12.5, "PBEsol": 12.5, "RPBE": 12.8}, {"member": "tension along [1 1 0]", "note": "At the highest stress, r²SCAN has a state with moments of up to 0.51 μB that is 1.6 meV an atom lower. On the same structure its stress is about 20.6 GPa, against 21.1 without spin.", "r2SCAN": 17.5, "PBEsol": 17.5, "RPBE": 17.5}, {"member": "shear on (0 0 1) along [0 1 0]", "r2SCAN": 22.8, "PBEsol": 22.8, "RPBE": 22.8}, {"member": "shear on (0 0 1) along [1 1 0]", "note": "In r²SCAN the path becomes unstable at about 20.5% strain and 16.4 GPa, which is 97% of its highest stress, by a soft phonon at q = (0.5, -0.5, 0). Beyond that the crystal would leave this path. It may fail there, or turn into a less symmetric form that carries more, which wasn't followed.", "r2SCAN": 22.8, "PBEsol": 22.8, "RPBE": 22.7}, {"member": "shear on (0 1 0) along [1 0 0]", "r2SCAN": 24.5, "PBEsol": 24.5, "RPBE": 24.5}], "agreement": {"margin": 2.0, "all methods": {"on_each_member's_sign": {"agree": 6, "disagree": 0}, "on_each_pair's_order": {"agree": 12, "disagree": 0, "too_close_to_tell": 3}}, "PBEsol against r2SCAN": {"on_each_member's_sign": {"agree": 6, "disagree": 0}, "on_each_pair's_order": {"agree": 12, "disagree": 0, "too_close_to_tell": 3}, "mean_difference": 0.0, "mean_absolute_difference_as_percent_of_the_mean_size": 0.0, "mean_absolute_difference_in_changes_between_members_as_percent_of_their_mean_size": 0.0}, "RPBE against r2SCAN": {"on_each_member's_sign": {"agree": 6, "disagree": 0}, "on_each_pair's_order": {"agree": 12, "disagree": 0, "too_close_to_tell": 3}, "mean_difference": 0.0333, "mean_absolute_difference_as_percent_of_the_mean_size": 0.3, "mean_absolute_difference_in_changes_between_members_as_percent_of_their_mean_size": 2.1}}}]}